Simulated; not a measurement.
{"formula": "Y3Rh2Sn4", "space_group": "C2/m", "property": "electric field gradients and quadrupole couplings", "method": {"name": "r²SCAN", "program": "dft", "known_error": "In our tests on 74 crystals, 83 quadrupole couplings of various elements lay typically 10% from the measured ones, and within 25% four times in five, though small ones can be far off."}, "notes": ["The gradients are for atoms at rest. Vzz is the tensor's principal value of largest size. A site's number counts its element's sites in the structure's order.", "Spin–orbit coupling is left out, which can move the gradients at and beside Sn. In our tests it moved some heavy elements' by next to nothing, and Bi's in Bi₂Se₃ by over half."], "caution": "Some of these results are doubtful; see the notes after them.", "structure": {"cell": {"a": 11.352, "b": 4.528, "c": 8.661, "beta": 108.08}, "sites": [["Y", "2a", 0, 0, 0], ["Y", "4i", 0.3659, 0, 0.3146], ["Rh", "4i", 0.3049, 0, 0.6213], ["Sn", "4i", 0.0833, 0, 0.3906], ["Sn", "4i", 0.2982, 0, 0.9243]], "relaxed_in": "r²SCAN", "starting_structure": "a guess, made by putting other elements into a structure that a learned potential had relaxed, and scaling its cell"}, "values": {"sites": {"Y1": {"Vzz_1e21_V_per_m2": 2.37, "asymmetry": 0.24}, "Y2": {"Vzz_1e21_V_per_m2": -3.42, "asymmetry": 0.4}, "Rh": {"Vzz_1e21_V_per_m2": -4.33, "asymmetry": 0.99}, "Sn1": {"Vzz_1e21_V_per_m2": 14.8, "asymmetry": 0.71}, "Sn2": {"Vzz_1e21_V_per_m2": -18.7, "asymmetry": 0.08}}}, "ground_state": {"method": "r²SCAN", "program": "dft", "energy_above_hull_meV_per_atom": 37, "magnetic_order": "none"}, "notes_on_the_results": {"notes": ["By Löwdin's projections, Rh's d orbitals hold 8.46 electrons, and dxy + dx²−y² − (dxz + dyz)/2 − dz² is −0.11, with z along the axis of Vzz. These counts move charge from anions to cations, so they compare only between sites with like neighbours, and to about 0.03 electron. A positive imbalance makes Vzz more positive, but uneven p orbitals, which aren't counted, often outweigh it.", "At Y1, Y2, Sn1 and Sn2, a coarser mesh of k-points may change the gradient by up to a quarter, or by 0.04 × 10²¹ V/m² where it is small.", "Where the asymmetry is near 1, Vzz's sign and axis say little."]}, "run_times": {"this_property": ["r²SCAN single point with electric field gradients, 2 runs (9 atoms): 33 s (972 k-points) and 50 s (1,920 k-points) on 16 vCPUs (Intel Xeon).", "r²SCAN single point (9 atoms, 480 k-points): 26 s on 16 vCPUs (Intel Xeon).", "Together these used 29 vCPU-minutes."]}}